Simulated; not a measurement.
{"formula": "AgCm2Cl8", "space_group": "C2/m", "property": "magnetic ground state among collinear orders", "method": {"name": "r²SCAN+rVV10", "program": "dft", "known_error": "On compounds of Ce, Yb and the actinides in our tests, it told rightly whether a magnet has a net moment or is an antiferromagnet in 29 of 41, and gave moments to 30 of 43 that have no magnetic order."}, "notes": ["The moments are spins alone, and a site's is that within a sphere whose radius is about 0.4 of its atom's shortest bond.", "A label such as Cl1 counts that element's sites, in the structure's order.", "The values with spin–orbit coupling rest on a further run, with no atom moved and the spins started along c. All the others leave it out.", "Nearly all the compounds of Cm from which the hull is built are copies of like elements' compounds, so a missing competing phase is likelier than usual.", "Without a U, the gap in r²SCAN+rVV10 of a compound with moments on an open d shell can be several times too narrow."], "caution": "Some of these results are doubtful; see the notes after them.", "structure": {"cell": {"a": 17.625, "b": 3.914, "c": 7.699, "beta": 80.58}, "sites": [["Ag", "2a", 0, 0, 0], ["Cm", "4i", 0.3138, 0, 0.7191], ["Cl", "4i", 0.097, 0, 0.4554], ["Cl", "4i", 0.1728, 0, 0.0199], ["Cl", "4i", 0.2937, 0, 0.3376], ["Cl", "4i", 0.4853, 0, 0.8028]], "relaxed_in": "r²SCAN+rVV10", "starting_structure": "a guess, made by putting other elements into another crystal's structure, with its cell estimated from like compounds, by learned potentials and a fit to DFT's volumes"}, "values": {"magnetic_order": "ferrimagnetic", "kind_of_order_is_decided_in_this_method": true, "net_moment_μB_per_formula_unit": 13.0, "magnetisation_T": 0.58, "site_moments_μB": {"Ag": -0.34, "Cm": 6.7, "Cl1": -0.03, "Cl4": -0.26}, "with_spin_orbit": {"sizes_of_spin_moments_μB": {"Ag": 0.34, "Cm": 6.53, "Cl": {"from": 0.0, "to": 0.26}}, "net_spin_moment_μB_per_formula_unit": 12.68}, "without_it_on_the_same_k_points": {"sizes_of_spin_moments_μB": {"Ag": 0.34, "Cm": 6.7, "Cl": {"from": 0.0, "to": 0.26}}, "net_spin_moment_μB_per_formula_unit": 13.0}, "list_of_orders": [{"order": "parallel spins on Cm with Ag opposed", "energy_meV_per_magnetic_atom": -6.9}, {"order": "spins opposed in none of the Cm–Cm pairs at 3.91 Å, all at 4.77 Å, all at 4.93 Å and all at 6.89 Å", "energy_meV_per_magnetic_atom": -2.1}, {"order": "spins opposed in all of the Cm–Cm pairs at 3.91 Å, half at 4.77 Å, half at 4.93 Å and all at 6.89 Å", "energy_meV_per_magnetic_atom": -1.5}, {"order": "spins opposed in none of the Cm–Cm pairs at 3.91 Å, all at 4.77 Å, none at 4.93 Å and all at 6.89 Å", "energy_meV_per_magnetic_atom": -0.2}, {"order": "parallel spins", "energy_meV_per_magnetic_atom": 0}]}, "ground_state": {"method": "r²SCAN+rVV10", "program": "dft", "energy_above_hull_meV_per_atom": 29}, "notes_on_the_results": {"notes": ["By their coarse meshes of k-points, the list's energies can be several meV off.", "The crystal's relaxation moved far from the starting structure.", "The crystal's strongest bonds, judged by their lengths, formed layers before its relaxation, and now form a three-dimensional network.", "This is the lowest state found from 17 collinear starts. The list's distances and energies, per Cm, are from rougher runs with fewer k-points, on the structure relaxed from parallel spins. With the two compared states relaxed and with the full k-points, the best other state whose large spins aren't parallel lies 5.0 meV per Cm higher. The list leaves out further states, from +0.2 up."]}}